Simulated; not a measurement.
{"formula": "La3Pd13B2", "space_group": "P6/mmm", "property": "Bader charges", "method": {"name": "r²SCAN, with Bader's analysis of the density", "program": "our DFT code", "known_error": "In our tests on over 100 crystals, our DFT code's and VASP's mean charges of an element differed by 0.01 e in the median, and by about 0.3 e at most, in perchlorates, where our DFT code's match a calculation with all the electrons."}, "notes": ["A Bader charge is not an oxidation state: in a salt it's usually smaller, and in an alloy it also counts how the atoms share the space.", "Our own script averages the atoms' charges, and gives any maximum of the density on a bond between two like atoms of a non-metal or metalloid to those atoms.", "Electrons between the atoms, as in an electride, count as an atom's unless the density has a maximum there."], "values": {"mean_charges_e": {"La": 1.67, "Pd": -0.4, "B": 0.09}, "mean_basin_volumes_Å3": {"La": 20.9, "Pd": 17.9, "B": 7.2}}, "structure": {"cell": {"a": 5.436, "c": 12.121}, "sites": [["La", "1a", 0, 0, 0], ["La", "2e", 0, 0, 0.3345], ["Pd", "3g", 0.5, 0, 0.5], ["Pd", "4h", "1/3", "2/3", 0.3142], ["Pd", "6i", 0.5, 0, 0.1241], ["B", "2c", "1/3", "2/3", 0]], "relaxed_in": "r²SCAN", "starting_structure": "a guess, made by putting other elements into another crystal's structure, and relaxing or resizing it with learned potentials"}, "ground_state": {"method": "r²SCAN", "program": "our DFT code", "energy_above_hull_meV_per_atom": 0, "magnetic_order": "none"}, "run_times": {"this_property": ["Our DFT code, r²SCAN single point with Bader charges (18 atoms, 324 k-points): 55 s on 4 vCPUs (AMD EPYC)."]}}